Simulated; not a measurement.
{"series": "Ordered monolayers: R = octyl; bare monoclinic WO₃(001); 3.69 molecules per nm²", "what_changes": "the head", "about": "These values are gathered from the members' own records, and the series may have further members that aren't given here. A pair of members is compared in the methods that have both. The methods disagree on it if two put it in opposite orders, each by more than any stated margin, and it's otherwise too close to tell if one is within that margin. Signs are counted likewise. A percentage is null where the mean size is within the margin. Agreement between methods doesn't show that they're right.", "quantities": [{"quantity": "the energy of the equation, per molecule, in eV", "methods_and_checks": ["Plane-wave PAW DFT in VASP 6.6.1, at 0 K with no vibrations. rev-vdW-DF2 relaxed the structures, and r²SCAN+rVV10, optB88-vdW and BEEF-vdW are single points on those. These calculations missed our marks against measured monolayers, as their changes of work function are off by 69 to 87%, mostly too negative, and their energies are unchecked. A second, harder search of 55 random layers found a packing over 0.1 eV lower for 3 of them, by up to 0.3 eV (16%). It moved their changes of work function, which depend strongly on the packing, by about 0.14 eV (12%) on average, and by up to 1.6 eV."], "members": [{"member": "R–COOH → RCOO* + H*", "note": "Protons moved as it relaxed. In each cell the molecules have given none to the face, where by the equation they give 2. The values are of the relaxed structure.", "rev-vdW-DF2": -1.87, "r²SCAN+rVV10": -1.97, "optB88-vdW": -2.26, "BEEF-vdW": -1.37}, {"member": "R–NH₂ → RNH₂*", "rev-vdW-DF2": -2.11, "r²SCAN+rVV10": -2.21, "optB88-vdW": -2.46, "BEEF-vdW": -1.52}, {"member": "R–OH → RO* + H*", "note": "Protons moved as it relaxed. In each cell the molecules have given none to the face, where by the equation they give 2. The values are of the relaxed structure.", "rev-vdW-DF2": -1.78, "r²SCAN+rVV10": -1.89, "optB88-vdW": -2.14, "BEEF-vdW": -1.28}, {"member": "R–PO(OH)₂ → RPO₃H* + H*", "note": "Protons moved as it relaxed. In each cell the molecules have given none to the face, where by the equation they give 2. The values are of the relaxed structure.", "rev-vdW-DF2": -2.48, "r²SCAN+rVV10": -2.62, "optB88-vdW": -2.89, "BEEF-vdW": -1.79}, {"member": "R–SH → RS* + H*", "note": "Protons moved as it relaxed. In each cell the molecules have given none to the face, where by the equation they give 2. The values are of the relaxed structure.", "rev-vdW-DF2": -1.51, "r²SCAN+rVV10": -1.58, "optB88-vdW": -1.87, "BEEF-vdW": -1.05}, {"member": "R–SO₃H → RSO₃* + H*", "rev-vdW-DF2": -1.85, "r²SCAN+rVV10": -1.96, "optB88-vdW": -2.26, "BEEF-vdW": -1.2}], "agreement": {"margin": 0.1, "all methods": {"on_each_member's_sign": {"agree": 6, "disagree": 0}, "on_each_pair's_order": {"agree": 12, "disagree": 0, "too_close_to_tell": 3}}, "r²SCAN+rVV10 against rev-vdW-DF2": {"on_each_member's_sign": {"agree": 6, "disagree": 0}, "on_each_pair's_order": {"agree": 12, "disagree": 0, "too_close_to_tell": 3}, "mean_difference": -0.105, "mean_absolute_difference_as_percent_of_the_mean_size": 5.4, "mean_absolute_difference_in_changes_between_members_as_percent_of_their_mean_size": 6.7}, "optB88-vdW against rev-vdW-DF2": {"on_each_member's_sign": {"agree": 6, "disagree": 0}, "on_each_pair's_order": {"agree": 12, "disagree": 0, "too_close_to_tell": 3}, "mean_difference": -0.38, "mean_absolute_difference_as_percent_of_the_mean_size": 19.7, "mean_absolute_difference_in_changes_between_members_as_percent_of_their_mean_size": 8.2}, "BEEF-vdW against rev-vdW-DF2": {"on_each_member's_sign": {"agree": 6, "disagree": 0}, "on_each_pair's_order": {"agree": 12, "disagree": 0, "too_close_to_tell": 3}, "mean_difference": 0.565, "mean_absolute_difference_as_percent_of_the_mean_size": 29.2, "mean_absolute_difference_in_changes_between_members_as_percent_of_their_mean_size": 28.8}}}, {"quantity": "the change of work function, in eV", "methods_and_checks": ["Plane-wave PAW DFT in VASP 6.6.1, at 0 K with no vibrations. rev-vdW-DF2 relaxed the structures, and r²SCAN+rVV10, optB88-vdW and BEEF-vdW are single points on those. These calculations missed our marks against measured monolayers, as their changes of work function are off by 69 to 87%, mostly too negative, and their energies are unchecked. A second, harder search of 55 random layers found a packing over 0.1 eV lower for 3 of them, by up to 0.3 eV (16%). It moved their changes of work function, which depend strongly on the packing, by about 0.14 eV (12%) on average, and by up to 1.6 eV."], "members": [{"member": "R–COOH → RCOO* + H*", "note": "Protons moved as it relaxed. In each cell the molecules have given none to the face, where by the equation they give 2. The values are of the relaxed structure.", "rev-vdW-DF2": -1.89, "r²SCAN+rVV10": -1.93, "optB88-vdW": -1.9, "BEEF-vdW": -1.88}, {"member": "R–NH₂ → RNH₂*", "rev-vdW-DF2": -2.01, "r²SCAN+rVV10": -2.02, "optB88-vdW": -2.02, "BEEF-vdW": -1.99}, {"member": "R–OH → RO* + H*", "note": "Protons moved as it relaxed. In each cell the molecules have given none to the face, where by the equation they give 2. The values are of the relaxed structure.", "rev-vdW-DF2": -1.83, "r²SCAN+rVV10": -1.83, "optB88-vdW": -1.83, "BEEF-vdW": -1.81}, {"member": "R–PO(OH)₂ → RPO₃H* + H*", "note": "Protons moved as it relaxed. In each cell the molecules have given none to the face, where by the equation they give 2. The values are of the relaxed structure.", "rev-vdW-DF2": -2.05, "r²SCAN+rVV10": -2.08, "optB88-vdW": -2.07, "BEEF-vdW": -2.06}, {"member": "R–SH → RS* + H*", "note": "Protons moved as it relaxed. In each cell the molecules have given none to the face, where by the equation they give 2. The values are of the relaxed structure.", "rev-vdW-DF2": -1.85, "r²SCAN+rVV10": -1.86, "optB88-vdW": -1.85, "BEEF-vdW": -1.84}, {"member": "R–SO₃H → RSO₃* + H*", "rev-vdW-DF2": -0.37, "r²SCAN+rVV10": -0.3, "optB88-vdW": -0.36, "BEEF-vdW": -0.27}], "agreement": {"margin": 0.3, "all methods": {"on_each_member's_sign": {"agree": 5, "disagree": 0, "too_close_to_tell": 1}, "on_each_pair's_order": {"agree": 5, "disagree": 0, "too_close_to_tell": 10}}, "r²SCAN+rVV10 against rev-vdW-DF2": {"on_each_member's_sign": {"agree": 5, "disagree": 0, "too_close_to_tell": 1}, "on_each_pair's_order": {"agree": 5, "disagree": 0, "too_close_to_tell": 10}, "mean_difference": -0.00333, "mean_absolute_difference_as_percent_of_the_mean_size": 1.6, "mean_absolute_difference_in_changes_between_members_as_percent_of_their_mean_size": 7.1}, "optB88-vdW against rev-vdW-DF2": {"on_each_member's_sign": {"agree": 6, "disagree": 0}, "on_each_pair's_order": {"agree": 5, "disagree": 0, "too_close_to_tell": 10}, "mean_difference": -0.005, "mean_absolute_difference_as_percent_of_the_mean_size": 0.5, "mean_absolute_difference_in_changes_between_members_as_percent_of_their_mean_size": 2.1}, "BEEF-vdW against rev-vdW-DF2": {"on_each_member's_sign": {"agree": 5, "disagree": 0, "too_close_to_tell": 1}, "on_each_pair's_order": {"agree": 5, "disagree": 0, "too_close_to_tell": 10}, "mean_difference": 0.025, "mean_absolute_difference_as_percent_of_the_mean_size": 1.7, "mean_absolute_difference_in_changes_between_members_as_percent_of_their_mean_size": 6.6}}}]}